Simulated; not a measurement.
{"material": "HfO2 with Si on 12.5% of the cation sites, as a (001) film at 0% biaxial strain", "wanted": "its polar phase's reversal", "method": "Plane-wave PAW r²SCAN+rVV10 relaxations, in a cell of 96 sites, from starts that the learned potential PET-MAD proposed.", "no_result": "No stress-free polar phase was found for this composition, so there was no plane from which to strain a film.", "run_times": ["one phase's search with PET-MAD, and its r²SCAN+rVV10 relaxations, 10 runs (96 atoms): 308 to 1,415 s each on 4 vCPUs (AMD EPYC)."]}